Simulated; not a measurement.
{"material": "amorphous Si₄₈Y₄₄Ta₈ oxynitride with 30% N", "family": "silicate, aluminate and oxynitride glasses", "design": {"Al": 0, "Mg": 0, "Sr": 0, "La": 0, "Y": 44, "Sc": 0, "Ta": 8, "Ti": 0, "nitrogen": 30}, "nominal_atomic_percent": {"Si": 18.59, "Y": 17.04, "Ta": 3.1, "O": 42.9, "N": 18.38}, "method": "One small cell of this glass, which a learned potential quenched from the melt. r²SCAN in the DFT code relaxed the atoms without spin, in a cell whose volume the potential had set, and HSE06 was run on the result. A gap lies between a cell's highest filled and lowest empty levels at Γ, so tail and defect states count. The formation energy is from the elements' crystals and O₂ and N₂ molecules, with no correction. The quench is many orders of magnitude faster than any real melt's, and the glass has no hydrogen or pores, so a deposited film may be denser or lighter. This composition may crystallise, unmix or lose nitrogen when it is really melted.", "check_against_measurements": "None of these values has been checked against measurements.", "atoms_in_the_cell": {"N": 15, "O": 34, "Si": 16, "Ta": 2, "Y": 13}, "shows_crystalline_order": false, "formation_energy_ev_per_atom": -2.67, "r2scan_gap_ev": 3.0, "hse06_gap_ev": 3.899, "relaxation": {"converged": true, "steps": 8, "energy_change_ev": -0.224, "largest_force_left_ev_per_angstrom": 0.046}, "structure_from_the_learned_potential": {"cubic_cell_side_angstrom": 10.192, "positions_angstrom": {"N": [[1.846, 9.648, 4.728], [5.359, 9.598, 4.561], [3.215, 8.961, 2.556], [5.045, 7.385, 1.354], [8.614, 4.532, 7.756], [4.485, 4.657, 1.965], [4.292, 6.659, 4.057], [4.051, 9.043, 6.675], [7.676, 6.681, 0.273], [4.128, 1.507, 6.49], [3.402, 5.424, 8.062], [8.332, 3.496, 3.854], [9.766, 2.401, 1.555], [3.491, 3.345, 4.537], [9.068, 7.565, 4.597]], "O": [[1.237, 6.391, 3.819], [9.039, 7.292, 8.208], [6.166, 8.091, 9.028], [1.129, 3.511, 6.802], [9.372, 9.82, 7.008], [2.383, 6.848, 0.665], [2.046, 3.457, 2.324], [0.385, 8.631, 2.479], [7.015, 6.708, 6.543], [5.351, 0.858, 10.19], [7.105, 9.222, 1.111], [1.318, 0.749, 2.234], [1.378, 8.047, 8.387], [9.401, 6.273, 2.169], [0.697, 5.162, 9.061], [7.071, 2.392, 8.837], [9.49, 9.978, 9.71], [6.011, 2.255, 4.647], [5.298, 3.96, 6.582], [7.803, 4.251, 1.274], [8.155, 0.695, 4.152], [3.443, 9.081, 10.037], [0.226, 5.758, 6.339], [7.281, 1.811, 1.836], [6.484, 0.066, 6.958], [2.559, 7.271, 6.043], [1.975, 2.298, 0.096], [1.46, 0.617, 7.916], [4.244, 3.197, 9.095], [8.004, 2.42, 6.267], [6.783, 6.059, 2.886], [6.04, 4.992, 8.888], [4.324, 2.072, 2.161], [9.495, 1.967, 8.297]], "Si": [[5.039, 0.077, 6.169], [8.215, 2.86, 7.815], [1.214, 2.264, 1.527], [6.431, 7.835, 0.446], [4.719, 4.429, 8.055], [7.671, 2.186, 4.702], [3.436, 8.047, 1.116], [10.062, 0.434, 8.272], [10.145, 7.209, 3.352], [5.067, 6.132, 2.639], [1.73, 9.582, 3.059], [8.407, 3.027, 2.234], [3.665, 3.411, 2.825], [4.747, 2.797, 5.554], [7.896, 5.828, 1.691], [0.201, 4.655, 7.574]], "Ta": [[7.485, 6.264, 8.313], [3.682, 8.361, 4.754]], "Y": [[3.387, 1.01, 9.131], [5.859, 3.063, 0.479], [0.517, 8.031, 6.411], [9.052, 0.244, 1.77], [1.956, 1.534, 5.939], [7.632, 9.093, 5.429], [8.334, 5.471, 5.215], [5.405, 0.231, 2.342], [2.364, 5.282, 5.341], [3.467, 7.633, 8.187], [2.591, 4.623, 10.076], [0.218, 7.302, 9.918], [7.033, 0.124, 9.061]]}}, "structure_relaxed_by_dft": {"cubic_cell_side_angstrom": 10.192, "positions_angstrom": {"N": [[1.792, 9.673, 4.716], [5.331, 9.634, 4.568], [3.2, 8.915, 2.573], [5.041, 7.372, 1.341], [8.633, 4.535, 7.721], [4.486, 4.648, 1.966], [4.315, 6.661, 4.087], [4.016, 9.085, 6.721], [7.692, 6.699, 0.3], [4.138, 1.546, 6.493], [3.418, 5.408, 8.022], [8.363, 3.494, 3.857], [9.772, 2.37, 1.56], [3.513, 3.348, 4.536], [9.052, 7.584, 4.597]], "O": [[1.24, 6.401, 3.815], [9.056, 7.251, 8.203], [6.177, 8.083, 9.028], [1.115, 3.523, 6.804], [9.31, 9.803, 7.061], [2.395, 6.849, 0.614], [2.052, 3.395, 2.338], [0.367, 8.584, 2.449], [7.016, 6.722, 6.567], [5.343, 0.878, 10.154], [7.067, 9.25, 1.108], [1.287, 0.698, 2.195], [1.358, 8.103, 8.398], [9.384, 6.2, 2.238], [0.691, 5.184, 9.054], [7.056, 2.405, 8.815], [9.53, 9.944, 9.727], [6.042, 2.27, 4.641], [5.333, 3.966, 6.581], [7.8, 4.241, 1.278], [8.178, 0.688, 4.174], [3.444, 9.105, 10.058], [0.258, 5.801, 6.331], [7.298, 1.8, 1.837], [6.467, 0.08, 6.964], [2.556, 7.301, 6.052], [1.975, 2.262, 0.081], [1.437, 0.624, 7.87], [4.235, 3.196, 9.091], [8.035, 2.396, 6.273], [6.774, 6.052, 2.888], [6.043, 4.994, 8.903], [4.323, 2.055, 2.155], [9.483, 1.956, 8.347]], "Si": [[5.012, 0.087, 6.183], [8.229, 2.854, 7.815], [1.229, 2.23, 1.519], [6.44, 7.838, 0.45], [4.737, 4.42, 8.05], [7.695, 2.188, 4.706], [3.44, 8.043, 1.107], [10.056, 0.429, 8.279], [10.128, 7.187, 3.365], [5.056, 6.13, 2.655], [1.71, 9.545, 3.044], [8.406, 3.02, 2.23], [3.671, 3.4, 2.827], [4.781, 2.815, 5.544], [7.887, 5.818, 1.699], [0.219, 4.692, 7.554]], "Ta": [[7.502, 6.251, 8.31], [3.655, 8.365, 4.784]], "Y": [[3.392, 0.998, 9.083], [5.848, 3.055, 0.463], [0.543, 8.091, 6.39], [9.056, 0.242, 1.793], [1.957, 1.544, 5.896], [7.597, 9.112, 5.443], [8.357, 5.485, 5.224], [5.351, 0.195, 2.356], [2.418, 5.321, 5.345], [3.463, 7.636, 8.207], [2.6, 4.63, 10.029], [0.219, 7.354, 9.914], [7.019, 0.137, 9.053]]}}, "run_times": ["a learned potential's quench at 7 K/ps in LAMMPS, 4 melts to a run, 4 runs (398 to 400 atoms): 4,417 to 4,590 s each on 4 vCPUs (AMD EPYC).", "a learned potential's quench of 6 small cells in LAMMPS (83 atoms): 324 s on 4 vCPUs (AMD EPYC).", "r²SCAN relaxation, 6 runs (80 to 83 atoms): 30 to 75 s each on 16 vCPUs (AMD EPYC, Intel Xeon).", "r²SCAN single point, 6 runs (80 to 83 atoms): 7 to 14 s each on 16 vCPUs (AMD EPYC, Intel Xeon).", "HSE06 single point, 6 runs (80 to 83 atoms): 18 to 26 s each on 16 vCPUs (AMD EPYC)."]}